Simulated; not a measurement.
{"formula": "Ag2CoF6", "space_group": "P4_2/mnm", "property": "magnetic ground state among collinear orders", "method": {"name": "r²SCAN", "program": "dft", "known_error": "On oxides and halides that come out as metals without a U in our tests, it told rightly whether a magnet has a net moment or is an antiferromagnet in 25 of 44, and gave moments to 32 of 38 that have no magnetic order. Its competing phases and elements may have used any of our builds. Put on one zero, their energies agreed within 0.13 meV per atom in nine of ten, but about one magnetic run in fifty ended in another state."}, "notes": ["The moments are spins alone, and a site's is that within a sphere whose radius is about 0.4 of its atom's shortest bond.", "A label such as F1 counts that element's sites, in the structure's order.", "Plain r²SCAN's moments in the antiferromagnetic metals that we tested were about right where the measured ones are large, but 1 to 2 μB too high where those are about 2 μB or less. Plain r²SCAN also gives moments, small or large, to many metals that have no magnetic order.", "Without a U, r²SCAN can turn an insulating oxide or halide with moments into a metal."], "caution": "Some of these results are doubtful; see the notes after them.", "structure": {"cell": {"a": 4.919, "c": 10.304}, "sites": [["Ag", "4e", 0, 0, 0.3358], ["Co", "2a", 0, 0, 0], ["F", "4f", 0.2634, 0.2634, 0], ["F", "8j", 0.3122, 0.3122, 0.3591]], "relaxed_in": "r²SCAN", "starting_structure": "a guess, made by putting other elements into another crystal's structure, and relaxing or resizing it with learned potentials"}, "values": {"magnetic_order": "antiferromagnetic", "kind_of_order_is_decided_in_this_method": false, "net_moment_μB_per_formula_unit": 0.0, "site_moments_μB": {"Ag": [0.23, -0.23], "Co": [2.93, -2.93], "F1": [0.14, -0.14], "F2": [0.04, -0.04]}, "list_of_orders": [{"order": "Ag opposed to Co (spins opposed in none of the Ag–Ag pairs at 3.33 Å, all of the Ag–Co pairs at 3.47 Å and all at 3.86 Å)", "energy_meV_per_magnetic_atom": -22}, {"order": "the ground state's order (spins opposed in none of the Ag–Ag pairs at 3.33 Å, none of the Ag–Co pairs at 3.47 Å and all at 3.86 Å)", "energy_meV_per_magnetic_atom": -22}, {"order": "spins opposed in half of the Ag–Ag pairs at 3.33 Å, 1/4 of the Ag–Co pairs at 3.47 Å and 3/4 at 3.86 Å", "energy_meV_per_magnetic_atom": -15.6}, {"order": "spins opposed in all of the Ag–Ag pairs at 3.33 Å, none of the Ag–Co pairs at 3.47 Å and half at 3.86 Å", "energy_meV_per_magnetic_atom": -10.9}, {"order": "parallel spins (0.4 μB on Ag)", "energy_meV_per_magnetic_atom": 0}]}, "ground_state": {"method": "r²SCAN", "program": "dft", "energy_above_hull_meV_per_atom": 21}, "notes_on_the_results": {"notes": ["By their coarse meshes of k-points, the list's energies can be several meV off.", "In r²SCAN+U the crystal comes out ferrimagnetic instead.", "Learned potentials relaxed some other structures of this formula and put them higher, and DFT didn't calculate them, so one may still be lower.", "The magnetic order is undecided, since the lowest states are too close to rank with confidence. One of them has a net moment of 3.0 μB per formula unit, and the values are for another. Spins are parallel out to 3.46 Å, and opposed in all of the Ag–Co pairs at 3.87 Å and in all of the Ag–Ag pairs at 3.90 Å. The spins form alternating (100) layers, 2.5 Å apart.", "This is the lowest state found from 21 collinear starts. The list's distances and energies, per Ag or Co atom, are from rougher runs with fewer k-points, on the structure relaxed from parallel spins. With the two compared states relaxed and with the full k-points, this state lies 33 meV per Ag or Co atom below parallel spins. The order that is lowest in the list ends 2.8 meV per Ag or Co atom above this one. The list leaves out further states, from −13.6 up."]}}